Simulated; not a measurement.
{"series": "Reactions of Rh(EtCp)(cod) in the gas: exchange at Rh–EtCp", "what_changes": "the other molecule", "about": "These values are gathered from the members' own records, and the series may have further members that aren't given here. A pair of members is compared in the methods that have both. The methods disagree on it if two put it in opposite orders, each by more than any stated margin, and it's otherwise too close to tell if one is within that margin. Signs are counted likewise. A percentage is null where the mean size is within the margin. Agreement between methods doesn't show that they're right.", "quantities": [{"quantity": "the reaction's enthalpy at 298 K, in kJ/mol", "methods_and_checks": ["Single points in def2-TZVPD in PySCF, on ωB97X-D3(BJ) structures (or in a few cases ωB97X-V's) that the learned potential OrbMol-v2 proposed, with harmonic thermal terms. Each is one reaction of free molecules in the gas, which was listed by rule, and the pair may react faster in another way. Against measurements on small molecules, ωB97M-V missed three of our five marks. Its reaction enthalpies are off by 7 kJ/mol on average (8%) in 27 cases with no transition metal, which passed, and by 20 (24%) in 14 with one, which missed. Its 16 rates of abstraction are off threefold on average, which passed. Its 12 other rates are off twentyfold, and their changes between like cases by 106%, which missed. The worst are its only two of transition metals: Ti(NMe2)4 with NH3 is ten million times too slow, for no known reason, and Fe(CO)4 with H2, which changes spin, 20,000 times too fast. Its 20 activation energies are off by 7 kJ/mol (42%), which missed. In that order CCSD(T), which lacks that Ti case, is off by 6%, 16%, elevenfold, eightfold and 21%. Four more cases have no calculated rate. Nearly all the rates are of silanes and germanes, and none is of Mo, W, Ru, Rh or Ir, nor of an exchange between centres, a silylation, an addition to an oxo or a transfer of O."], "members": [{"member": "Rh(EtCp)(cod) + Al(CH3)3 → Rh(CH3)(cod) + Al(EtCp)(CH3)2 (EtCp is ethylcyclopentadienyl, C7H9) (cod is 1,5-cyclooctadiene, C8H12)", "ωB97M-V": 158.2, "PW6B95-D3(BJ)": 145.4, "PBE0-D3(BJ)": 150.5, "r²SCAN-D4": 148.9}, {"member": "Rh(EtCp)(cod) + AlCl3 → Rh(cod)Cl + Al(EtCp)Cl2 (EtCp is ethylcyclopentadienyl, C7H9) (cod is 1,5-cyclooctadiene, C8H12)", "note": "Its own record has doubts.", "ωB97M-V": 129.9, "PW6B95-D3(BJ)": 113.7, "PBE0-D3(BJ)": 117.7, "r²SCAN-D4": 123.1}, {"member": "Rh(EtCp)(cod) + AlH3 → RhH(cod) + AlH2(EtCp) (EtCp is ethylcyclopentadienyl, C7H9) (cod is 1,5-cyclooctadiene, C8H12)", "note": "Its own record has doubts.", "ωB97M-V": 124.2, "PW6B95-D3(BJ)": 112.8, "PBE0-D3(BJ)": 116.3, "r²SCAN-D4": 116.6}, {"member": "Rh(EtCp)(cod) + CH3OH → Rh(CH3O)(cod) + EtCpH (EtCp is ethylcyclopentadienyl, C7H9) (cod is 1,5-cyclooctadiene, C8H12)", "ωB97M-V": 165.9, "PW6B95-D3(BJ)": 162.6, "PBE0-D3(BJ)": 161.4, "r²SCAN-D4": 147.2}, {"member": "Rh(EtCp)(cod) + HCOOH → Rh(HCOO)(cod) + EtCpH (EtCp is ethylcyclopentadienyl, C7H9) (cod is 1,5-cyclooctadiene, C8H12)", "note": "Its own record has doubts.", "ωB97M-V": 71.5, "PW6B95-D3(BJ)": 72.7, "PBE0-D3(BJ)": 76.3, "r²SCAN-D4": 63.0}, {"member": "Rh(EtCp)(cod) + HCl → Rh(cod)Cl + EtCpH (EtCp is ethylcyclopentadienyl, C7H9) (cod is 1,5-cyclooctadiene, C8H12)", "ωB97M-V": 83.9, "PW6B95-D3(BJ)": 78.1, "PBE0-D3(BJ)": 76.9, "r²SCAN-D4": 75.1}, {"member": "Rh(EtCp)(cod) + HI → Rh(cod)I + EtCpH (EtCp is ethylcyclopentadienyl, C7H9) (cod is 1,5-cyclooctadiene, C8H12)", "ωB97M-V": 60.2, "PW6B95-D3(BJ)": 51.1, "PBE0-D3(BJ)": 48.6, "r²SCAN-D4": 52.1}, {"member": "Rh(EtCp)(cod) + N2H4 → Rh(NH2NH)(cod) + EtCpH (EtCp is ethylcyclopentadienyl, C7H9) (cod is 1,5-cyclooctadiene, C8H12)", "ωB97M-V": 135.6, "PW6B95-D3(BJ)": 132.7, "PBE0-D3(BJ)": 130.4, "r²SCAN-D4": 117.3}, {"member": "Rh(EtCp)(cod) + SiH4 → Rh(SiH3)(cod) + EtCpH (EtCp is ethylcyclopentadienyl, C7H9) (cod is 1,5-cyclooctadiene, C8H12)", "note": "Its own record has doubts.", "ωB97M-V": 178.4, "PW6B95-D3(BJ)": 172.2, "PBE0-D3(BJ)": 167.0, "r²SCAN-D4": 171.8}], "agreement": {"margin": 4.0, "all methods": {"on_each_member's_sign": {"agree": 9, "disagree": 0}, "on_each_pair's_order": {"agree": 31, "disagree": 1, "too_close_to_tell": 4}}, "PW6B95-D3(BJ) against ωB97M-V": {"on_each_member's_sign": {"agree": 9, "disagree": 0}, "on_each_pair's_order": {"agree": 35, "disagree": 0, "too_close_to_tell": 1}, "mean_difference": -7.39, "mean_absolute_difference_as_percent_of_the_mean_size": 6.2, "mean_absolute_difference_in_changes_between_members_as_percent_of_their_mean_size": 13.0}, "PBE0-D3(BJ) against ωB97M-V": {"on_each_member's_sign": {"agree": 9, "disagree": 0}, "on_each_pair's_order": {"agree": 34, "disagree": 0, "too_close_to_tell": 2}, "mean_difference": -6.97, "mean_absolute_difference_as_percent_of_the_mean_size": 6.5, "mean_absolute_difference_in_changes_between_members_as_percent_of_their_mean_size": 11.2}, "r²SCAN-D4 against ωB97M-V": {"on_each_member's_sign": {"agree": 9, "disagree": 0}, "on_each_pair's_order": {"agree": 33, "disagree": 1, "too_close_to_tell": 2}, "mean_difference": -10.3, "mean_absolute_difference_as_percent_of_the_mean_size": 8.4, "mean_absolute_difference_in_changes_between_members_as_percent_of_their_mean_size": 9.5}}}, {"quantity": "the enthalpy of the fastest path's highest saddle over the free reactants at 298 K, in kJ/mol", "methods_and_checks": ["Single points in def2-TZVPD in PySCF, on ωB97X-D3(BJ) structures (or in a few cases ωB97X-V's) that the learned potential OrbMol-v2 proposed, with harmonic thermal terms. Each is one reaction of free molecules in the gas, which was listed by rule, and the pair may react faster in another way. Against measurements on small molecules, ωB97M-V missed three of our five marks. Its reaction enthalpies are off by 7 kJ/mol on average (8%) in 27 cases with no transition metal, which passed, and by 20 (24%) in 14 with one, which missed. Its 16 rates of abstraction are off threefold on average, which passed. Its 12 other rates are off twentyfold, and their changes between like cases by 106%, which missed. The worst are its only two of transition metals: Ti(NMe2)4 with NH3 is ten million times too slow, for no known reason, and Fe(CO)4 with H2, which changes spin, 20,000 times too fast. Its 20 activation energies are off by 7 kJ/mol (42%), which missed. In that order CCSD(T), which lacks that Ti case, is off by 6%, 16%, elevenfold, eightfold and 21%. Four more cases have no calculated rate. Nearly all the rates are of silanes and germanes, and none is of Mo, W, Ru, Rh or Ir, nor of an exchange between centres, a silylation, an addition to an oxo or a transfer of O."], "members": [{"member": "Rh(EtCp)(cod) + Al(CH3)3 → Rh(CH3)(cod) + Al(EtCp)(CH3)2 (EtCp is ethylcyclopentadienyl, C7H9) (cod is 1,5-cyclooctadiene, C8H12)", "ωB97M-V": 76.9, "PW6B95-D3(BJ)": 60.8, "PBE0-D3(BJ)": 71.9, "r²SCAN-D4": 65.0}, {"member": "Rh(EtCp)(cod) + AlCl3 → Rh(cod)Cl + Al(EtCp)Cl2 (EtCp is ethylcyclopentadienyl, C7H9) (cod is 1,5-cyclooctadiene, C8H12)", "note": "Its own record has doubts.", "ωB97M-V": -9.7, "PW6B95-D3(BJ)": -21.5, "PBE0-D3(BJ)": -17.3, "r²SCAN-D4": -14.4}, {"member": "Rh(EtCp)(cod) + AlH3 → RhH(cod) + AlH2(EtCp) (EtCp is ethylcyclopentadienyl, C7H9) (cod is 1,5-cyclooctadiene, C8H12)", "note": "Its own record has doubts.", "ωB97M-V": 12.6, "PW6B95-D3(BJ)": 1.4, "PBE0-D3(BJ)": 4.2, "r²SCAN-D4": 2.2}, {"member": "Rh(EtCp)(cod) + CH3OH → Rh(CH3O)(cod) + EtCpH (EtCp is ethylcyclopentadienyl, C7H9) (cod is 1,5-cyclooctadiene, C8H12)", "ωB97M-V": 109.1, "PW6B95-D3(BJ)": 109.2, "PBE0-D3(BJ)": 99.7, "r²SCAN-D4": 77.9}, {"member": "Rh(EtCp)(cod) + HCOOH → Rh(HCOO)(cod) + EtCpH (EtCp is ethylcyclopentadienyl, C7H9) (cod is 1,5-cyclooctadiene, C8H12)", "note": "Its own record has doubts.", "ωB97M-V": 104.6, "PW6B95-D3(BJ)": 103.9, "PBE0-D3(BJ)": 92.4, "r²SCAN-D4": 71.9}, {"member": "Rh(EtCp)(cod) + HCl → Rh(cod)Cl + EtCpH (EtCp is ethylcyclopentadienyl, C7H9) (cod is 1,5-cyclooctadiene, C8H12)", "ωB97M-V": 70.8, "PW6B95-D3(BJ)": 62.2, "PBE0-D3(BJ)": 56.8, "r²SCAN-D4": 46.3}, {"member": "Rh(EtCp)(cod) + HI → Rh(cod)I + EtCpH (EtCp is ethylcyclopentadienyl, C7H9) (cod is 1,5-cyclooctadiene, C8H12)", "ωB97M-V": 44.1, "PW6B95-D3(BJ)": 32.3, "PBE0-D3(BJ)": 20.6, "r²SCAN-D4": 15.5}, {"member": "Rh(EtCp)(cod) + N2H4 → Rh(NH2NH)(cod) + EtCpH (EtCp is ethylcyclopentadienyl, C7H9) (cod is 1,5-cyclooctadiene, C8H12)", "ωB97M-V": 133.3, "PW6B95-D3(BJ)": 129.9, "PBE0-D3(BJ)": 114.4, "r²SCAN-D4": 90.3}, {"member": "Rh(EtCp)(cod) + SiH4 → Rh(SiH3)(cod) + EtCpH (EtCp is ethylcyclopentadienyl, C7H9) (cod is 1,5-cyclooctadiene, C8H12)", "note": "Its own record has doubts.", "ωB97M-V": 144.7, "PW6B95-D3(BJ)": 134.6, "PBE0-D3(BJ)": 125.3, "r²SCAN-D4": 116.9}], "agreement": {"margin": 4.0, "all methods": {"on_each_member's_sign": {"agree": 8, "disagree": 0, "too_close_to_tell": 1}, "on_each_pair's_order": {"agree": 35, "disagree": 0, "too_close_to_tell": 1}}, "PW6B95-D3(BJ) against ωB97M-V": {"on_each_member's_sign": {"agree": 8, "disagree": 0, "too_close_to_tell": 1}, "on_each_pair's_order": {"agree": 35, "disagree": 0, "too_close_to_tell": 1}, "mean_difference": -8.18, "mean_absolute_difference_as_percent_of_the_mean_size": 10.5, "mean_absolute_difference_in_changes_between_members_as_percent_of_their_mean_size": 10.3}, "PBE0-D3(BJ) against ωB97M-V": {"on_each_member's_sign": {"agree": 9, "disagree": 0}, "on_each_pair's_order": {"agree": 36, "disagree": 0}, "mean_difference": -13.2, "mean_absolute_difference_as_percent_of_the_mean_size": 16.8, "mean_absolute_difference_in_changes_between_members_as_percent_of_their_mean_size": 11.8}, "r²SCAN-D4 against ωB97M-V": {"on_each_member's_sign": {"agree": 8, "disagree": 0, "too_close_to_tell": 1}, "on_each_pair's_order": {"agree": 36, "disagree": 0}, "mean_difference": -23.9, "mean_absolute_difference_as_percent_of_the_mean_size": 30.4, "mean_absolute_difference_in_changes_between_members_as_percent_of_their_mean_size": 23.0}}}]}